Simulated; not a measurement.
{"formula": "MgCm2IrO6", "space_group": "P2_1/c", "property": "orbital make-up of the electronic states", "method": {"name": "r²SCAN, with Löwdin's projections of the states", "program": "our DFT code", "known_error": "In our tests on 61 crystals, our DFT code and VASP agreed within 0.05 eV on a centre and 1 point on a share nine times in ten, but another choice of orbitals often changes a share by 10 to 60% of itself, and typically moves a centre by 0.1 eV, or by 0.3 for an early metal's d and 0.7 for a metal's p."}, "notes": ["Our DFT code projects the states on free atoms' orbitals, made orthogonal by Löwdin's method, and our own script averages over energy, so counts and shares are approximate.", "A shell's centre is the mean energy of the middle 80% of its filled states, over all its element's atoms, and its marks are the means around their 10% and 90% points. Its count includes its share of the bonds, so a formally empty shell has one too.", "What a shell has below the lowest energy that is counted, as in the 2s bands of N, O and F, is left out, so its count can be short.", "Energies are from the Fermi level, and states are counted down to −12 eV. A shell may have gaps between its marks, so its centre is a mean and needn't be a level. Weight in a distant band can pull a mark far out, and the centre too.", "In reality the 5f states of Cm are much changed by spin–orbit coupling and by correlation, which are left out, so their figures are only a rough guide.", "Densities of states are of both spins, and are converged to about 5%, except beside narrow peaks and in dips. Those at the Fermi level are averaged over about 0.1 eV, so beside a steep edge they take in its tail.", "The rest of the states lies in shells that aren't named, such as most elements' outer s, or in no orbital, as between the atoms. Most metals' empty p shells aren't projected on, so their neighbours' counts and shares take in part of that weight.", "The d shell of Cm is wide enough to take in part of the neighbours' states, so its weight in the filled states and at the Fermi level can be too high.", "These states are calculated without spin–orbit coupling, which would split Ir 5d.", "The remaining notes are on the crystal's structure and ground state.", "Nearly all the compounds of Cm from which the hull is built are copies of like elements' compounds, so a missing competing phase is likelier than usual.", "Without a U, r²SCAN can turn an insulating oxide or halide with moments into a metal.", "The magnetic orders were compared without spin–orbit coupling, which is strong on Ir, and can change which is lowest.", "r²SCAN can give a metal moments that are too large, or that the real one lacks, and can choose the wrong order."], "caution": "The crystal's structure or ground state is in some doubt; see the notes after the results.", "values": {"filled_shells": {"Cm 6d": {"electrons_per_atom": 1.2, "centre_eV": -4.56, "lower_mark_eV": -6.6, "upper_mark_eV": -1.8}, "Cm 5f": {"electrons_per_atom": 7.1, "centre_eV": -2.02, "lower_mark_eV": -3.4, "upper_mark_eV": -1.4}, "Ir 5d": {"electrons_per_atom": 6.7, "centre_eV": -3.57, "lower_mark_eV": -6.6, "upper_mark_eV": -0.3}, "O 2p": {"electrons_per_atom": 4.9, "centre_eV": -4.1, "lower_mark_eV": -6.4, "upper_mark_eV": -1.7}}, "states_at_the_fermi_level_per_eV_per_atom": 0.15, "mean_states_per_eV_per_atom_in_ranges_from_the_fermi_level": {"−1.5 to 0 eV": 0.51, "−0.3 to 0 eV": 0.36, "0 to 0.3 eV": 0.24, "0 to 1.5 eV": 0.067}, "shares_at_the_fermi_level_percent": {"Ir 5d": 54, "O 2p": 35, "Cm 5f": 6, "Cm 6d": 3, "the rest": 2}, "states_at_the_fermi_level_per_eV_per_atom_of_its_element": {"Cm 6d": 0.025, "Cm 5f": 0.042, "Ir 5d": 0.8, "O 2p": 0.087}}, "structure": {"cell": {"a": 5.418, "b": 5.728, "c": 9.456, "beta": 125.07}, "sites": [["Mg", "2a", 0, 0, 0], ["Cm", "4e", 0.2675, 0.065, 0.7481], ["Ir", "2d", 0.5, 0, 0.5], ["O", "4e", 0.1511, 0.0303, 0.2527], ["O", "4e", 0.2492, 0.7019, 0.0535], ["O", "4e", 0.3637, 0.2047, 0.0526]], "relaxed_in": "r²SCAN", "starting_structure": "a guess, made by putting other elements into another crystal's structure, with its cell estimated from like compounds, by learned potentials and a fit to DFT's volumes"}, "ground_state": {"method": "r²SCAN", "program": "our DFT code", "energy_above_hull_meV_per_atom": 3, "magnetic_order": "ferrimagnetic", "kind_of_order_is_decided_in_this_method": false}, "notes_on_the_results": {"notes": ["Within 1.5 eV of the Fermi level the density of states, per eV and atom and averaged over about 0.1 eV, is highest (1.07) at the lower end of that range. Within 1.5 eV of the Fermi level it is lowest (0.000) at the upper end of that range.", "The remaining notes are on the crystal's structure and ground state.", "The magnetic order is undecided, since the lowest states are too close to rank with confidence.", "The gap depends on the order: in r²SCAN and on the same k-points, another state, with opposed spins and no net moment, has a gap of 0.21 eV.", "Spin–orbit coupling takes the ground state's density of states at the Fermi level from 0.15 to 0.18 per eV per atom."]}, "run_times": {"this_property": ["Our DFT code, r²SCAN single point with density of states (20 atoms, 210 k-points, 1,296-point k-mesh for the density of states, spin-polarised): 2.8 min on 16 vCPUs (AMD EPYC)."]}}